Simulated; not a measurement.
{"film": "amorphous In–Ga–Zn oxide (In:Ga:Zn = 2:3:1)", "defect": "an added N₂ molecule", "series": "N₂ molecules in amorphous In–Ga–Zn oxide (In:Ga:Zn = 2:3:1), from site to site", "method": "Plane-wave PAW DFT in our DFT code, at the one k-point (¼, ¼, ¼) and at the film's own fixed lattice. r²SCAN found the structures, with the middle of a smooth cutoff at 330 eV in the searches and then at 540 eV. HSE06, DD-PBE0 and HISS are single points at those structures, at 510 eV. DD-PBE0 has 1/ε∞ = 0.282 of exact exchange, by the film's calculated ε∞, and HISS is a double range-separated hybrid. An even number of electrons was relaxed without spin, and then tested for a lower magnetic state in r²SCAN, but not in the hybrids. \"HSE06, relaxed\" is no single point, but has each structure converged again in HSE06. At each charge DFT relaxed starting structures about the site. Where a first round of those gave a form of the wanted sort, with an even number of electrons, a learned potential proposed more. The lowest form of that sort was taken, which needn't be the lowest in the cell. Where hops were searched, it then settled, step by step, into any lower minimum that it reaches with its charge kept, either over less than 0.2 eV or, if that minimum is no hop away, by a way no higher than its lowest hop. The film wasn't annealed about it. Only whole, neutral N₂ was searched. The first starts lay within about 3.5 Å of the chosen O, and were followed wherever they relaxed to. No dispersion correction was added, which would lower a molecule's energy in the film. Its turning and rattling are treated as harmonic vibrations, which is crude in a wide void. A formation energy counts from the free molecule at rest. The edges are from a 2×2×2 mesh through Γ. Electrons that spread over more than a quarter of the atoms are the band's, and give no value. Atoms' charges and spins, lengths and harmonic wavenumbers are r²SCAN's, the last with all but the defect's own atoms held. A free energy adds the ideal gases, those atoms' modes and an O₂'s spin states, less the chosen O's three modes for each O of the film that those atoms include or replace, and no other change in the film's vibrations or edges. To see whether the glass itself had relaxed, each of r²SCAN's forms was undone and relaxed, which can miss a gain. A form one hop away wasn't, and may include one. It's the end of a hop that was recorded, and others may end lower. In, Ga and Zn count as bonded to O, F or N within 2.65, 2.35 and 2.5 Å, and to Cl within 0.35 more. Two anions are bonded within 2.1 Å, or 2.3 with Cl. A metal's count of O leaves out an added O₂. Its bond to O is broken or made if it passes that length by 0.15 Å on both sides. Coordinates are in Å from the middle of the defect's anions, or from the O that has most of a lone hole, as are a form's distances to the chosen site and to other forms. The film's change leaves out any atom that is added or taken out, with its bonds.", "film's_making": "The film is modelled by 8 cubic, periodic and stoichiometric cells of 174 atoms, with no surface and no hydrogen of their own. A learned potential cooled each from a melt, at 10 K/ps from 1,900 to 700 K, at no pressure. r²SCAN relaxed the cells to zero pressure, though a cube keeps a shear stress of about 1 GPa, and aged them: it put a vacancy (neutral, and +2) or a proton at each O, or a hydride beside each metal atom, relaxed, undid that and relaxed again, and kept any form that was over 0.04 eV lower with no O–O or metal–metal bond. A wider search can still find lower ones. A sputtered or ALD film isn't made so, and its structure may differ.", "known_errors": "At 30 sites of ten such defects in three compositions, r²SCAN's search was repeated with up to twice the starts and other random shakes. Of their 55 forms, 51 kept their energy within 0.05 eV. The other four differed by 0.3 to 0.5 eV (20 to 35% of r²SCAN's mean gap), two each way, so a search can miss a lower form. In cells four times as large, relaxed again in r²SCAN at the lower cutoff and with no new search, 55 formation energies moved by 0.13 eV, and 39 levels by 0.12 (root mean squares; both about 9% of that gap). Those of charged added O, of two holes and of two trapped electrons moved by up to 0.5. At the same structures, 16 r²SCAN levels differed in VASP by 0.04 eV, and 47 formation energies by 0.08 (root mean squares; 3 and 6% of that gap).", "lab_check": "No energy or level of this defect in an amorphous film was compared with a measurement, so those and their trends with composition are unchecked.", "cell": {"atoms": "In24 Ga36 Zn12 O102", "side_Å": 13.03, "film's_density_g/cm³": 5.81}, "site": "cell 1, site 120, an O that was chosen beside its cell's widest void", "cell's_gap_eV": {"r²SCAN": 1.36, "HSE06": 2.52, "DD-PBE0": 3.54, "HISS": 3.45, "HSE06, relaxed": 2.57}, "charges": [{"charge": "0", "starting_structures": "27", "it_is": "an N₂ molecule", "bonds": ["N–N at 1.092 Å"], "its_anions": [{"atom": "N", "its_metals_(and_how_many_O_each_has)": "none", "Bader_charge_e": -0.01}, {"atom": "N", "its_metals_(and_how_many_O_each_has)": "none", "Bader_charge_e": -0.06}], "from_the_chosen_site_Å": 2.84, "film's_change": {"furthest_move": "O by 1.24 Å", "move_over_0.5_Å": "3 O", "bonds_made": "1 Ga–O"}, "atoms_within_3.5_Å_xyz": "N 0.29 -0.46 -0.07; N -0.29 0.46 0.07; O 2.13 0.54 1.64; O -1.73 -1.51 -1.54; O 1.78 1.07 -1.89; O -1.47 -1.91 1.46; O -0.54 0.66 2.81; O -0.99 1.39 -2.42; Ga -1.13 -0.43 -2.86; Zn -1.33 2.22 1.89; Ga 1.07 -0.16 3.07; Ga -2.09 -2.50 -0.10; Ga -2.40 2.00 -1.38; Ga 0.64 2.35 -2.39; O 2.89 -1.68 -0.81; Ga -1.91 -0.62 2.83; O 0.49 3.22 1.25; Ga 2.10 2.34 1.50", "its_own_atoms'_wavenumbers_cm⁻¹": [2416, 242, 210, 169, 153, 90], "formation_energy_eV": {"r²SCAN": 1.0, "HSE06": 1.39, "DD-PBE0": 1.36, "HISS": 1.31, "HSE06, relaxed": 1.38}, "to_add_for_a_free_energy_eV": {"against": "1 bar of N₂"}}], "notes": ["At charge 0, the film doesn't go back once the defect is undone, but in r²SCAN stays 0.35 eV over where it began."], "note_on_the_runs": "A run of rough relaxations has up to four, with the time of all and the steps of the longest.", "run_times": ["rough r²SCAN relaxations of a search, in our DFT code, 8 runs (174 to 176 atoms): 76 to 897 s each on 4 vCPUs (AMD EPYC).", "relaxations with a learned potential, and not DFT (176 atoms): 7 s on one shared H100.", "r²SCAN relaxation and single point, in our DFT code, 2 runs (174 to 176 atoms): 205 to 322 s each on 8 vCPUs (AMD EPYC, Intel Xeon).", "single points in HSE06, DD-PBE0, HISS, with the search for lower states, in our DFT code (176 atoms): 59 s on one H100.", "HSE06 relaxation and single point, in our DFT code (176 atoms): 30 s on one H100.", "r²SCAN force constants by finite differences, in our DFT code, 2 runs (174 to 176 atoms): 220 to 837 s each on 8 vCPUs (AMD EPYC, Intel Xeon).", "the molecule N₂ in each method, with its modes, in our DFT code (2 atoms): 356 s on 8 vCPUs (Intel Xeon).", "rough r²SCAN relaxations of a search, in our DFT code (174 atoms): 13 s on one H200.", "r²SCAN relaxation and single point, in our DFT code (174 atoms): 17 s on one H200.", "single points in HSE06, DD-PBE0, HISS, with the search for lower states, in our DFT code (174 atoms): 57 s on one H200.", "HSE06 relaxation and single point, in our DFT code (174 atoms): 25 s on one H200.", "single points in r²SCAN, HSE06, DD-PBE0, HISS, with the search for lower states, in our DFT code (174 atoms): 138 s on one H200.", "single points in HSE06, with the search for lower states, in our DFT code (174 atoms): 40 s on one H200."]}